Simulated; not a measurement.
{"formula": "La6Mg23S", "space_group": "Fm-3m", "property": "plasma frequency and Fermi velocity", "method": {"name": "r²SCAN", "program": "The DFT code and BoltzTraP2 26.3.1", "known_error": "In our tests on 28 metals, its plasma frequencies missed the measured ones by 13% in the median and were mostly too high, most of all in the magnets Fe and FeSn, at 1.7 and 2.6 times the measured."}, "notes": ["BoltzTraP2 interpolated the bands from 511 irreducible k-points. The sums over the Fermi surface are at 300 K, without spin–orbit coupling. The plasma frequency is Drude's, unscreened. All electrons are taken to have one mean free path λ, which isn't calculated. Correlations that make electrons heavier are left out."], "values": {"plasma_frequency_eV": 1.99, "rms_fermi_velocity_1e5_m_per_s": 2.25, "resistivity_times_mean_free_path_1e-16_ohm_m2": 34.2}, "structure": {"cell": {"a": 14.593}, "sites": [["La", "24e", 0.2983, 0, 0], ["Mg", "4a", 0, 0, 0], ["Mg", "24d", 0, 0.25, 0.25], ["Mg", "32f", 0.122, 0.122, 0.122], ["Mg", "32f", 0.3274, 0.3274, 0.3274], ["S", "4b", 0.5, 0.5, 0.5]], "relaxed_in": "r²SCAN", "starting_structure": "a guess, made by putting other elements into another crystal's structure, and relaxing or resizing it with learned potentials"}, "ground_state": {"method": "r²SCAN", "program": "dft", "energy_above_hull_meV_per_atom": 0, "magnetic_order": "none"}, "notes_on_the_results": {"notes": ["On their own k-mesh, these sums have 0.77 states per eV and atom at the Fermi level."]}, "run_times": {"this_property": ["r²SCAN single point with band energies, 11 runs (30 atoms, 4×4×4 k-mesh): from 16 s (bands at 10 k-points) to 1.9 min (bands at 320 k-points) on 16 vCPUs, summing to 12 min.", "BoltzTraP2, band interpolation and Boltzmann transport, 6 runs (30 atoms, 12 bands): from 3 s (10 irreducible k-points) to 10 s (511 irreducible k-points) on 4 vCPUs (AMD EPYC), summing to 30 s.", "Together these used 3.1 vCPU-hours."]}}